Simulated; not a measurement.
{"formula": "CaAg2Si2", "space_group": "P4/nmm", "property": "orbital make-up of the electronic states", "method": {"name": "r²SCAN, with Löwdin's projections of the states", "program": "our DFT code", "known_error": "In our tests on 61 crystals, our DFT code and VASP agreed within 0.05 eV on a centre and 1 point on a share nine times in ten, but another choice of orbitals often changes a share by 10 to 60% of itself, and typically moves a centre by 0.1 eV, or by 0.3 for an early metal's d and 0.7 for a metal's p."}, "notes": ["Our DFT code projects the states on free atoms' orbitals, made orthogonal by Löwdin's method, and our own script averages over energy, so counts and shares are approximate.", "A shell's centre is the mean energy of the middle 80% of its filled states, over all its element's atoms, and its marks are the means around their 10% and 90% points. Its count includes its share of the bonds, so a formally empty shell has one too.", "Energies are from the Fermi level, and states are counted down to −12 eV, or −17 for Si 3p. A shell may have gaps between its marks, so its centre is a mean and needn't be a level. Weight in a distant band can pull a mark far out, and the centre too.", "Densities of states are of both spins, and are converged to about 5%, except beside narrow peaks and in dips. Those at the Fermi level are averaged over about 0.1 eV, so beside a steep edge they take in its tail.", "The rest of the states lies in shells that aren't named, such as most elements' outer s, or in no orbital, as between the atoms. Most metals' empty p shells aren't projected on, so their neighbours' counts and shares take in part of that weight.", "The empty d shell of Ca is projected on for the shares, and not for the counts.", "The d shell of Ca is wide enough to take in part of the neighbours' states, so its weight at the Fermi level can be too high."], "caution": "The crystal's structure or ground state is in some doubt; see the notes after the results.", "structure": {"origin_choice": 2, "cell": {"a": 4.207, "c": 10.897}, "sites": [["Ca", "2c", 0.25, 0.25, 0.2455], ["Ag", "2a", 0.75, 0.25, 0], ["Ag", "2c", 0.25, 0.25, 0.6372], ["Si", "2b", 0.75, 0.25, 0.5], ["Si", "2c", 0.25, 0.25, 0.8632]], "relaxed_in": "r²SCAN", "starting_structure": "a guess, made by putting other elements into a structure that a learned potential had relaxed, and scaling its cell"}, "values": {"filled_shells": {"Ag 4d": {"electrons_per_atom": 9.7, "centre_eV": -5.62, "lower_mark_eV": -6.7, "upper_mark_eV": -4.1}, "Si 3p": {"electrons_per_atom": 3.4, "centre_eV": -2.94, "lower_mark_eV": -6.6, "upper_mark_eV": -0.5}}, "states_at_the_fermi_level_per_eV_per_atom": 0.36, "mean_states_per_eV_per_atom_in_ranges_from_the_fermi_level": {"−1.5 to 0 eV": 0.44, "−0.3 to 0 eV": 0.4, "0 to 0.3 eV": 0.35, "0 to 1.5 eV": 0.27}, "shares_at_the_fermi_level_percent": {"Si 3p": 58, "Ca 3d": 15, "Ag 4d": 11, "the rest": 16}, "states_at_the_fermi_level_per_eV_per_atom_of_its_element": {"Ca 3d": 0.26, "Ag 4d": 0.097, "Si 3p": 0.53}}, "ground_state": {"method": "r²SCAN", "program": "our DFT code", "energy_above_hull_meV_per_atom": 157, "magnetic_order": "none"}, "notes_on_the_results": {"notes": ["Within 1.5 eV of the Fermi level the density of states, per eV and atom and averaged over about 0.1 eV, is highest (0.48) at −0.70 eV. Within 1.5 eV of the Fermi level it is lowest (0.12) at +1.25 eV.", "The remaining notes are on the crystal's structure and ground state.", "Another structure of this formula, one built by analogy with a form of CaAu₂Si₂, in space group I4/mmm, lies 147 meV per atom below the crystal."]}, "run_times": {"this_property": ["Our DFT code, r²SCAN single point with density of states, 2 runs (10 atoms, 324 k-points, 1,536-point k-mesh for the density of states): 11 to 20 s each on 16 vCPUs.", "Of these, the runs added for the analysis of the shells (methods run: r²SCAN) used 5.3 vCPU-minutes.", "Of these, the runs added for the analysis of the Fermi level (methods run: r²SCAN) used 2.9 vCPU-minutes.", "A calculation may also rest on runs that weren't added for it."]}}